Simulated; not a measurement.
{"material": "F-43m SiGe(110) on R-3m KHoS₂(10-14)", "family": "junctions of semiconductors and insulators", "design": {"substrate": "KHoS2", "film": "SiGe", "fit": 1}, "method": "One abrupt interface between two stoichiometric slabs in vacuum, at 0 K, with the film strained to the substrate. Indices are on the axes of each space group's standard setting. Each crystal was relaxed beforehand in r²SCAN+rVV10 in VASP. The learned potential PET-MAD ranked its faces and endings, and with D3 chose the arrangement, and but for magnetic metals and some other magnets set the film's thinning and inner displacements and each slab's far face, which DFT holds as they are. r²SCAN+rVV10 in our DFT code (PAW, 480 eV, dipole correction) relaxed up to 6 Å on each side of the interface, and the same atoms of each slab alone, for up to three pairs of endings. The values are those of the pair with the highest work of separation less the cost of its two cuts, which is the potential's less what the bare slabs gain in DFT. Band edges are those of the unstrained bulk crystals in HSE06, plus any spin–orbit shift from r²SCAN in VASP, lined up by the atoms' potentials in each slab's middle, and followed to the interface along any field there.", "check_against_measurements": {"summary": "The valence offsets were compared with published measurements on 103 pairs, whatever face was measured, and the conduction offsets on 40, many of them derived from measured gaps. They were 0.91 and 0.93 eV off (root mean square). Half of the valence offsets were within 0.38 eV, but 19 missed by over 1 eV, and the worst by 3.9 eV. Sorted afterwards, those with a face that is said to be made neutral by a partly filled plane, or with a warning of a field, did no better than predicting no change, and those with a gap of over 6 eV were about 1.2 eV off. The work and the dipole are unchecked. About a fifth of the library was added after this comparison: most of its magnets, ordered alloys and semimetals, every crystal of over 24 atoms, and those with Pr, Nd or a noble gas.", "properties": {"valence offset": {"bar": "missed, with a mean error in a change of 0.92 eV, against a bar of 0.35 and 1.76 for predicting no change", "least_change_taken_as_resolved": "0.95 eV"}, "conduction offset": {"bar": "missed, with a mean error in a change of 0.70 eV, against a bar of 0.35 and 1.42 for predicting no change", "least_change_taken_as_resolved": "0.95 eV"}}}, "known_limit": "Where our DFT code holds a lanthanide's 4f shell in the core, it uses pslibrary's PAW files with an added f projector. That projector was set by agreement with VASP, so a repeat in VASP isn't wholly independent. Our DFT code often warns that a k-mesh, which is shifted off Γ, lacks the crystal's symmetry. For 107 bulk crystals with that warning, the HSE06 gaps were within 0.1 eV of VASP's. Its effect on the slabs is untested.", "warnings": ["The 4f electrons of Ho are held in the core, as for a trivalent atom, by pslibrary's PAW files with an added f projector that was set by agreement with VASP.", "Nothing tests how far the two crystals would react in time, or whether this interface could be grown. Other faces, endings or oxygen contents can give very different values."], "caution": "Some of these results are doubtful; see the notes after them.", "substrate": {"formula": "KHoS2", "space_group": "R-3m", "lattice_lengths_A": [4.0, 4.0, 21.816], "face": "(10-14)", "cells_in_the_ending": 1, "outer_planes_before_relaxing": "KHoS, S at 0.4 Å, KHoS at 3.0 Å", "on_the_relaxed_bare_face": "each element's outermost atom lies at a depth of 0.0 Å for K, 0.0 Å for S and 0.4 Å for Ho", "hse06_gap_eV": 3.18, "r2scan_rvv10_gap_without_spin_orbit_coupling_eV": 2.65, "spin_orbit_coupling_included": true, "bare_ionisation_energy_eV": 5.36, "bare_electron_affinity_eV": 2.18}, "film": {"formula": "SiGe", "space_group": "F-43m", "lattice_lengths_A": [5.53, 5.53, 5.53], "face": "(110)", "cells_in_the_ending": 1, "outer_planes_before_relaxing": "SiGe, SiGe at 2.0 Å", "on_the_relaxed_bare_face": "each element's outermost atom lies at a depth of 0.0 Å for Ge and 0.7 Å for Si", "note": "The lattice lengths are the unstrained crystal's, and the bare levels the strained film's.", "hse06_gap_eV": 1.01, "r2scan_rvv10_gap_without_spin_orbit_coupling_eV": 0.72, "spin_orbit_coupling_included": true, "bare_ionisation_energy_eV": 5.26, "bare_electron_affinity_eV": 4.25}, "fit": "3 cells of SiGe(110) on 2 of KHoS₂(10-14), with [1-10] along [1-210], in 68.9 Å² and 134 atoms; the film is strained by +3.8% and +2.3% in the plane and −1.6% along its normal", "values": {"valence_offset_eV": 1.75, "conduction_offset_eV": -0.42, "work_of_separation_J_per_m2": 0.65, "shortest_distance_across_A": 2.28, "interface_dipole_eV": 1.65, "alignment": "straddling (type I), with the lower conduction edge in SiGe and the higher valence edge in SiGe"}, "standard_errors": {}, "definitions": {"valence_offset_eV": "The film's valence edge less the substrate's.", "conduction_offset_eV": "The film's conduction edge less the substrate's.", "work_of_separation_J_per_m2": "The energy to part the interface into two relaxed slabs, with the film still strained.", "shortest_distance_across_A": "The shortest distance between an atom of the substrate and one of the film.", "interface_dipole_eV": "How far joining raises the film's levels against the substrate's, from where a common vacuum level puts them."}, "search": ["the learned potential PET-MAD, with D3's dispersion, relaxed 32 placings, and has a work of separation of 0.71 J/m² for this one", "KHoS₂ ends, before relaxing and in one cell of its face, in KHoS, S at 0.4 Å, KHoS at 3.0 Å", "SiGe ends, before relaxing and in one cell of its face, in SiGe, SiGe at 2.0 Å", "the far face of SiGe, away from the interface, is capped with hydrogen, which the count of atoms includes", "the potential has no spin, and was given Y in place of Ho"], "other_endings": [], "bonding": "shortest distance across 2.28 Å (Si–S, the film's atom first); contacts within 1.17 times their covalent radii and 0.7 Å of both atoms' shortest: Si–S 1.5 per nm² at 2.28 Å, Ge–S 1.5 per nm² at 2.47 Å, Si–Ho 1.5 per nm² at 2.89 Å, Ge–Ho 1.5 per nm² at 3.05 Å, Ge–K 2.9 per nm² at 3.12–3.53 Å, Si–K 1.5 per nm² at 3.51 Å", "structure": {"cell_A": [[4.0, 0.0, 0.0], [0.0, 17.229, 0.0], [0.0, 0.0, 57.6]], "symbols": "S K Ho S S K Ho S S K Ho S S K Ho S S K Ho S S K Ho S S K Ho S S K Ho S S K Ho S S K Ho S S K Ho S S K Ho S S K Ho S S K Ho S Ge Si Ge Si Ge Si Ge Si Ge Si Ge Si Ge Si Ge Si Ge Si Ge Si Ge Si Ge Si H H Ge Si Ge Si Ge Si Ge Si Ge Si Ge Si Ge Si Ge Si Ge Si Ge Si Ge Si Ge Si H H Ge Si Ge Si Ge Si Ge Si Ge Si Ge Si Ge Si Ge Si Ge Si Ge Si Ge Si Ge Si H H", "substrate_atoms": 56, "positions_from_the_learned_potential_A": [[2.0, 8.48, 7.28], [0.01, 6.0, 7.28], [0.0, 1.61, 7.66], [2.0, 3.52, 7.63], [0.0, 1.72, 10.31], [2.0, 7.89, 10.38], [2.0, 3.64, 10.38], [4.0, 5.49, 10.56], [2.0, 3.63, 13.16], [4.0, 1.19, 13.34], [4.0, 5.49, 13.34], [2.0, 7.36, 13.53], [4.0, 5.49, 16.08], [2.0, 3.04, 16.27], [2.0, 7.35, 16.27], [4.0, 0.6, 16.45], [2.0, 7.34, 19.01], [4.0, 4.9, 19.19], [4.0, 0.59, 19.19], [2.0, 2.46, 19.38], [3.92, 0.58, 21.96], [1.96, 6.77, 22.15], [1.88, 2.45, 22.13], [3.85, 4.37, 22.47], [1.67, 2.27, 24.79], [3.85, 17.21, 25.55], [3.63, 4.01, 25.25], [1.52, 5.8, 25.99], [2.0, 17.09, 7.28], [0.01, 14.62, 7.28], [0.0, 10.22, 7.66], [2.0, 12.14, 7.63], [0.0, 10.34, 10.31], [2.0, 16.5, 10.38], [2.0, 12.26, 10.38], [4.0, 14.11, 10.56], [2.0, 12.24, 13.16], [4.0, 9.8, 13.34], [4.0, 14.11, 13.34], [2.0, 15.97, 13.53], [4.0, 14.1, 16.08], [2.0, 11.66, 16.27], [2.0, 15.97, 16.27], [4.0, 9.22, 16.45], [2.0, 15.96, 19.01], [4.0, 13.52, 19.19], [4.0, 9.21, 19.19], [2.0, 11.07, 19.38], [0.08, 9.19, 21.95], [2.04, 15.43, 22.19], [2.13, 11.1, 22.1], [0.15, 13.01, 22.34], [2.32, 10.99, 24.76], [0.43, 8.69, 25.08], [0.31, 12.74, 25.1], [2.36, 14.59, 25.83], [1.05, 10.96, 49.02], [3.05, 9.62, 49.04], [3.05, 8.13, 47.16], [1.05, 12.47, 47.17], [1.04, 11.01, 45.24], [3.04, 9.59, 45.25], [3.04, 8.13, 43.32], [1.04, 12.47, 43.32], [1.04, 11.01, 41.4], [3.04, 9.59, 41.4], [3.04, 13.88, 39.47], [1.04, 12.47, 39.48], [1.04, 11.01, 37.55], [3.04, 9.59, 37.55], [3.04, 8.13, 35.63], [1.04, 12.47, 35.63], [1.04, 11.01, 33.7], [3.04, 9.59, 33.71], [3.03, 8.13, 31.8], [1.03, 12.45, 31.76], [0.96, 10.93, 29.89], [3.0, 9.52, 29.85], [3.13, 8.23, 27.86], [0.75, 12.29, 27.92], [1.05, 11.78, 50.32], [3.05, 8.82, 50.3], [1.05, 16.71, 49.02], [3.05, 15.36, 49.04], [3.05, 13.87, 47.16], [1.05, 0.99, 47.17], [1.04, 16.75, 45.24], [3.04, 15.34, 45.25], [3.04, 13.88, 43.32], [1.04, 0.98, 43.32], [1.04, 16.75, 41.4], [3.04, 15.34, 41.4], [3.04, 2.39, 39.47], [1.04, 0.98, 39.48], [1.04, 16.75, 37.55], [3.04, 15.34, 37.55], [3.04, 13.88, 35.63], [1.04, 0.98, 35.63], [1.04, 16.75, 33.7], [3.04, 15.34, 33.71], [3.04, 13.87, 31.75], [1.04, 1.0, 31.78], [1.04, 16.73, 29.86], [3.01, 15.35, 29.8], [2.71, 13.7, 28.04], [1.24, 1.36, 28.42], [1.05, 0.3, 50.32], [3.05, 14.57, 50.3], [1.05, 5.22, 49.02], [3.05, 3.88, 49.04], [3.05, 2.38, 47.16], [1.05, 6.73, 47.17], [1.04, 5.26, 45.24], [3.04, 3.85, 45.25], [3.04, 2.39, 43.32], [1.04, 6.72, 43.32], [1.04, 5.26, 41.4], [3.04, 3.85, 41.4], [3.04, 8.13, 39.47], [1.04, 6.72, 39.48], [1.04, 5.26, 37.55], [3.04, 3.85, 37.55], [3.04, 2.39, 35.63], [1.04, 6.72, 35.63], [1.04, 5.26, 33.7], [3.04, 3.85, 33.71], [3.05, 2.41, 31.78], [1.04, 6.72, 31.78], [1.11, 5.27, 29.84], [3.12, 3.89, 29.87], [3.26, 2.55, 27.88], [1.19, 6.83, 27.98], [1.05, 6.04, 50.32], [3.05, 3.08, 50.3]], "relaxed_positions_A": [[2.0, 8.48, 7.28], [0.01, 6.0, 7.28], [0.0, 1.61, 7.66], [2.0, 3.52, 7.63], [0.0, 1.72, 10.31], [2.0, 7.89, 10.38], [2.0, 3.64, 10.38], [4.0, 5.49, 10.56], [2.0, 3.63, 13.16], [4.0, 1.19, 13.34], [4.0, 5.49, 13.34], [2.0, 7.36, 13.53], [4.0, 5.49, 16.08], [2.0, 3.04, 16.27], [2.0, 7.35, 16.27], [4.0, 0.6, 16.45], [2.0, 7.34, 19.01], [4.0, 4.9, 19.19], [4.0, 0.59, 19.19], [2.0, 2.46, 19.38], [3.92, 0.59, 21.93], [1.97, 6.78, 22.18], [1.88, 2.43, 22.11], [3.84, 4.34, 22.46], [1.66, 2.26, 24.77], [3.89, 17.19, 25.55], [3.62, 4.0, 25.18], [1.5, 5.76, 25.94], [2.0, 17.09, 7.28], [0.01, 14.62, 7.28], [0.0, 10.22, 7.66], [2.0, 12.14, 7.63], [0.0, 10.34, 10.31], [2.0, 16.5, 10.38], [2.0, 12.26, 10.38], [4.0, 14.11, 10.56], [2.0, 12.24, 13.16], [4.0, 9.8, 13.34], [4.0, 14.11, 13.34], [2.0, 15.97, 13.53], [4.0, 14.1, 16.08], [2.0, 11.66, 16.27], [2.0, 15.97, 16.27], [4.0, 9.22, 16.45], [2.0, 15.96, 19.01], [4.0, 13.52, 19.19], [4.0, 9.21, 19.19], [2.0, 11.07, 19.38], [0.09, 9.21, 21.92], [2.05, 15.43, 22.22], [2.14, 11.1, 22.09], [0.16, 12.99, 22.31], [2.35, 11.04, 24.72], [0.49, 8.76, 25.09], [0.33, 12.78, 25.05], [2.37, 14.59, 25.76], [1.04, 10.95, 49.0], [3.04, 9.6, 49.01], [3.04, 8.11, 47.14], [1.04, 12.45, 47.14], [1.03, 10.99, 45.22], [3.03, 9.57, 45.22], [3.03, 8.12, 43.3], [1.03, 12.45, 43.3], [1.03, 10.99, 41.37], [3.03, 9.58, 41.37], [3.03, 13.86, 39.45], [1.03, 12.45, 39.45], [1.03, 10.99, 37.53], [3.03, 9.58, 37.53], [3.03, 8.12, 35.6], [1.03, 12.45, 35.6], [1.03, 10.99, 33.68], [3.03, 9.58, 33.68], [3.02, 8.12, 31.77], [1.03, 12.42, 31.73], [0.96, 10.91, 29.85], [2.99, 9.51, 29.82], [3.08, 8.21, 27.81], [0.76, 12.24, 27.86], [1.04, 11.76, 50.3], [3.04, 8.8, 50.27], [1.04, 16.69, 49.0], [3.04, 15.35, 49.01], [3.04, 13.85, 47.14], [1.04, 0.97, 47.14], [1.03, 16.73, 45.22], [3.03, 15.32, 45.22], [3.03, 13.86, 43.3], [1.03, 0.96, 43.3], [1.03, 16.73, 41.37], [3.03, 15.32, 41.37], [3.03, 2.37, 39.45], [1.03, 0.96, 39.45], [1.03, 16.73, 37.53], [3.03, 15.32, 37.53], [3.03, 13.86, 35.6], [1.03, 0.96, 35.6], [1.03, 16.73, 33.68], [3.03, 15.32, 33.68], [3.03, 13.85, 31.72], [1.03, 0.99, 31.75], [1.03, 16.69, 29.81], [3.0, 15.31, 29.76], [2.72, 13.64, 28.02], [1.22, 1.39, 28.47], [1.04, 0.28, 50.3], [3.04, 14.55, 50.27], [1.04, 5.2, 49.0], [3.04, 3.86, 49.01], [3.04, 2.36, 47.14], [1.04, 6.71, 47.14], [1.03, 5.25, 45.22], [3.03, 3.83, 45.22], [3.03, 2.37, 43.3], [1.03, 6.7, 43.3], [1.03, 5.24, 41.37], [3.03, 3.83, 41.37], [3.03, 8.12, 39.45], [1.03, 6.7, 39.45], [1.03, 5.24, 37.53], [3.03, 3.83, 37.53], [3.03, 2.37, 35.6], [1.03, 6.7, 35.6], [1.03, 5.24, 33.68], [3.03, 3.83, 33.68], [3.04, 2.39, 31.75], [1.03, 6.72, 31.75], [1.09, 5.28, 29.79], [3.09, 3.9, 29.87], [3.23, 2.56, 27.84], [1.14, 6.81, 27.93], [1.04, 6.02, 50.3], [3.04, 3.06, 50.27]], "largest_force_eV_per_A": 0.015}, "notes_on_the_results": {"warnings": ["The joined cell has next to no gap in r²SCAN, so the offsets depend on how the states there are filled."]}, "run_times": ["structure search with the learned potential PET-MAD and D3 (134 atoms): 229 s on 16 vCPUs (AMD EPYC).", "r²SCAN+rVV10 potentials and edges of a bulk crystal in our DFT code, 2 runs (2 to 4 atoms): 3 to 6 s each on 16 vCPUs (AMD EPYC).", "HSE06 band edges of a bulk crystal in our DFT code (4 atoms): 18 s on 16 vCPUs (AMD EPYC).", "HSE06 band edges of a bulk crystal in our DFT code (2 atoms): 4 s on 16 vCPUs (AMD EPYC).", "r²SCAN+rVV10 relaxation of a slab in our DFT code, 3 runs (56 to 134 atoms): 55 to 422 s each on 16 vCPUs (AMD EPYC, Intel Xeon).", "r²SCAN+rVV10 single point of a slab in our DFT code, 3 runs (56 to 134 atoms): 31 to 165 s each on 16 vCPUs (AMD EPYC, Intel Xeon)."]}